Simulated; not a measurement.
{"series": "Ordered monolayers: R–NH₂ → RNH₂*; bare monoclinic HfO₂(-111); 4.58 molecules per nm²", "what_changes": "the tail", "about": "These values are gathered from the members' own records, and the series may have further members that aren't given here. A pair of members is compared in the methods that have both. The methods disagree on it if two put it in opposite orders, each by more than any stated margin, and it's otherwise too close to tell if one is within that margin. Signs are counted likewise. A percentage is null where the mean size is within the margin. Agreement between methods doesn't show that they're right.", "quantities": [{"quantity": "the energy of the equation, per molecule, in eV", "methods_and_checks": ["Plane-wave PAW DFT in VASP 6.6.1, at 0 K with no vibrations. rev-vdW-DF2 relaxed the structures, and r²SCAN+rVV10, optB88-vdW and BEEF-vdW are single points on those. These calculations missed our marks against measured monolayers, as their changes of work function are off by 69 to 87%, mostly too negative, and their energies are unchecked. A second, harder search of 55 random layers found a packing over 0.1 eV lower for 3 of them, by up to 0.3 eV (16%). It moved their changes of work function, which depend strongly on the packing, by about 0.14 eV (12%) on average, and by up to 1.6 eV."], "members": [{"member": "R = butyl", "rev-vdW-DF2": -1.37, "r²SCAN+rVV10": -1.49, "optB88-vdW": -1.54, "BEEF-vdW": -0.97}, {"member": "R = phenyl", "note": "Protons moved as it relaxed. In each cell the molecules have given 1 to the face, where by the equation they give none. The values are of the relaxed structure.", "rev-vdW-DF2": -1.2, "r²SCAN+rVV10": -1.38, "optB88-vdW": -1.4, "BEEF-vdW": -0.73}, {"member": "R = octyl", "rev-vdW-DF2": -1.62, "r²SCAN+rVV10": -1.74, "optB88-vdW": -1.95, "BEEF-vdW": -1.14}, {"member": "R = dodecyl", "rev-vdW-DF2": -1.92, "r²SCAN+rVV10": -2.09, "optB88-vdW": -2.4, "BEEF-vdW": -1.2}], "agreement": {"margin": 0.1, "all methods": {"on_each_member's_sign": {"agree": 4, "disagree": 0}, "on_each_pair's_order": {"agree": 5, "disagree": 0, "too_close_to_tell": 1}}, "r²SCAN+rVV10 against rev-vdW-DF2": {"on_each_member's_sign": {"agree": 4, "disagree": 0}, "on_each_pair's_order": {"agree": 6, "disagree": 0}, "mean_difference": -0.147, "mean_absolute_difference_as_percent_of_the_mean_size": 9.7, "mean_absolute_difference_in_changes_between_members_as_percent_of_their_mean_size": 9.5}, "optB88-vdW against rev-vdW-DF2": {"on_each_member's_sign": {"agree": 4, "disagree": 0}, "on_each_pair's_order": {"agree": 6, "disagree": 0}, "mean_difference": -0.295, "mean_absolute_difference_as_percent_of_the_mean_size": 19.3, "mean_absolute_difference_in_changes_between_members_as_percent_of_their_mean_size": 44.0}, "BEEF-vdW against rev-vdW-DF2": {"on_each_member's_sign": {"agree": 4, "disagree": 0}, "on_each_pair's_order": {"agree": 5, "disagree": 0, "too_close_to_tell": 1}, "mean_difference": 0.518, "mean_absolute_difference_as_percent_of_the_mean_size": 33.9, "mean_absolute_difference_in_changes_between_members_as_percent_of_their_mean_size": 40.2}}}, {"quantity": "the change of work function, in eV", "methods_and_checks": ["Plane-wave PAW DFT in VASP 6.6.1, at 0 K with no vibrations. rev-vdW-DF2 relaxed the structures, and r²SCAN+rVV10, optB88-vdW and BEEF-vdW are single points on those. These calculations missed our marks against measured monolayers, as their changes of work function are off by 69 to 87%, mostly too negative, and their energies are unchecked. A second, harder search of 55 random layers found a packing over 0.1 eV lower for 3 of them, by up to 0.3 eV (16%). It moved their changes of work function, which depend strongly on the packing, by about 0.14 eV (12%) on average, and by up to 1.6 eV."], "members": [{"member": "R = butyl", "rev-vdW-DF2": -2.66, "r²SCAN+rVV10": -2.68, "optB88-vdW": -2.67, "BEEF-vdW": -2.63}, {"member": "R = phenyl", "note": "Protons moved as it relaxed. In each cell the molecules have given 1 to the face, where by the equation they give none. The values are of the relaxed structure.", "rev-vdW-DF2": -1.24, "r²SCAN+rVV10": -1.2, "optB88-vdW": -1.24, "BEEF-vdW": -1.16}, {"member": "R = octyl", "rev-vdW-DF2": -2.72, "r²SCAN+rVV10": -2.74, "optB88-vdW": -2.73, "BEEF-vdW": -2.7}, {"member": "R = dodecyl", "rev-vdW-DF2": -2.72, "r²SCAN+rVV10": -2.73, "optB88-vdW": -2.73, "BEEF-vdW": -2.7}], "agreement": {"margin": 0.3, "all methods": {"on_each_member's_sign": {"agree": 4, "disagree": 0}, "on_each_pair's_order": {"agree": 3, "disagree": 0, "too_close_to_tell": 3}}, "r²SCAN+rVV10 against rev-vdW-DF2": {"on_each_member's_sign": {"agree": 4, "disagree": 0}, "on_each_pair's_order": {"agree": 3, "disagree": 0, "too_close_to_tell": 3}, "mean_difference": -0.0025, "mean_absolute_difference_as_percent_of_the_mean_size": 1.0, "mean_absolute_difference_in_changes_between_members_as_percent_of_their_mean_size": 4.2}, "optB88-vdW against rev-vdW-DF2": {"on_each_member's_sign": {"agree": 4, "disagree": 0}, "on_each_pair's_order": {"agree": 3, "disagree": 0, "too_close_to_tell": 3}, "mean_difference": -0.0075, "mean_absolute_difference_as_percent_of_the_mean_size": 0.3, "mean_absolute_difference_in_changes_between_members_as_percent_of_their_mean_size": 0.7}, "BEEF-vdW against rev-vdW-DF2": {"on_each_member's_sign": {"agree": 4, "disagree": 0}, "on_each_pair's_order": {"agree": 3, "disagree": 0, "too_close_to_tell": 3}, "mean_difference": 0.0375, "mean_absolute_difference_as_percent_of_the_mean_size": 1.6, "mean_absolute_difference_in_changes_between_members_as_percent_of_their_mean_size": 4.2}}}]}